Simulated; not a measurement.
{"subject": "Segregation of Zn to the Σ11 (113)[1-10] symmetric tilt boundary of Ir (fcc)", "series": ["Guests at the Σ11 (113)[1-10] symmetric tilt boundary of Ir (fcc), in which the guest changes", "Zn at the grain boundaries of Ir (fcc), in which the boundary changes", "Zn at the Σ11 (113)[1-10] symmetric tilt boundary of fcc metals, in which the host changes"], "method": "Plane-wave PAW r²SCAN, at a cutoff of 570 eV, with no spin–orbit coupling, zero-point energy or entropy. The periodic cell has 154 sites and one guest for every 0.86 nm² of the boundary, 9.0 Å from its images. Its size is fixed, and its second boundary, whose atoms are held, is 12.9 Å away. The learned potential PET-MAD proposed forms at the boundary from 19 starts. r²SCAN relaxed 4 of those forms, mostly the likeliest to be lowest. The perfect crystal, in a cell of 108 sites, was searched likewise. The starts had the guest both on sites and in holes, and an atom that it replaces goes to the perfect crystal. A guest beside a vacancy wasn't tried, and a large one may lie lower there. Relaxations ran to 0.015 eV/Å, looser than the program's default, on 4 k-points with a Gaussian smearing of 0.25 eV. Each energy is a single point on 28 k-points, at a smearing of 0.15 eV, with a search for lower electronic states, extrapolated to no smearing. In those the program solves a few k-points and interpolates to the rest, which isn't its default, and the search's trials take a coarser mesh. The other cells' meshes are about as dense. The other methods are such single points on r²SCAN's lowest structures, scaled to their own volume of Ir: PBEsol (330 eV, lengths × 0.9959) and RPBE (330 eV, lengths × 1.011). Neighbours are an element's atoms up to 1.25 times as far as its nearest. A segregation energy is a form's energy less that of the guest's lowest form in the perfect crystal, so a negative one means that the boundary binds it. Whether the guest would dissolve or precipitate isn't tested.", "known_errors": "In our tests on 14 cases in metals, twice the area moved the lowest segregation energy by 0.04 eV on average (6% of the mean size, and at most 0.20 eV), and the change in the work of separation by 0.05 eV on average (5% of the mean size, and at most 0.39 eV). Harder searches on other potentials found a form over 0.05 eV lower, in the bulk or at the boundary, in none of 40 random cases, and on the faces in 1 of 40.", "lab_check": "This sort missed its lab check, of segregation energies in metals. Differences between guests' enthalpies in one metal were off by 0.43 eV, or 139% of their measured size. The median of three of our higher-energy boundaries stood for a polycrystal. Ours is the lowest site's energy at 0 K, while a measurement is made hot, and averages over many sites.", "clean_boundary": {"method": "r²SCAN", "crystal": "fcc", "sigma": 11, "disorientation_deg": 50.48, "energy_J_m2": 0.605, "excess_volume_A": 0.13, "work_of_separation_J_m2": 5.66, "roomiest_hole_radius_A": 2.08, "roomiest_hole_radius_in_the_bulk_A": 1.92, "repeat_in_coincidence_cells": 1, "found_by": "A search of 2,755 trials on interatomic potentials, ranked by the learned PET-MAD, varied the grains' slide, the boundary's number of atoms and its repeat, at the crystal's composition. r²SCAN relaxed the lowest candidates, and this is the lowest of those that ended soundly, or the simplest that ties with it."}, "in_the_perfect_crystal": [{"form": "in place of Ir", "r²SCAN": {"site_without_the_guest": {"neighbours": "12 Ir at a mean 2.72 Å", "Voronoi_volume_A3": 14.2}, "guest_to_neighbours_A": {"Ir": [2.72, 2.72, 2.72, 2.72, 2.72, 2.72, 2.72, 2.72, 2.72, 2.72, 2.72, 2.72]}, "guest_Voronoi_volume_A3": 14.3, "largest_move_of_the_host_A": 0.02, "guest_Bader_charge_e": 0.7}}], "at_the_boundary": [{"form": "in place of Ir, 1.3 Å from the plane", "such_places_per_nm2": 16.32, "r²SCAN": {"site_without_the_guest": {"neighbours": "11 Ir at a mean 2.70 Å", "Voronoi_volume_A3": 14.6}, "guest_to_neighbours_A": {"Ir": [2.55, 2.68, 2.68, 2.7, 2.7, 2.71, 2.73, 2.73, 2.76, 2.77, 2.79]}, "guest_Voronoi_volume_A3": 14.7, "largest_move_of_the_host_A": 0.03, "guest_Bader_charge_e": 0.67, "segregation_energy_eV": -0.25}}, {"form": "in place of Ir, on the plane (the roomiest site)", "such_places_per_nm2": 8.16, "r²SCAN": {"site_without_the_guest": {"neighbours": "12 Ir at a mean 2.75 Å", "Voronoi_volume_A3": 15.0}, "guest_to_neighbours_A": {"Ir": [2.73, 2.73, 2.74, 2.74, 2.74, 2.75, 2.75, 2.75, 2.81, 2.82, 2.82, 2.82]}, "guest_Voronoi_volume_A3": 15.2, "largest_move_of_the_host_A": 0.03, "guest_Bader_charge_e": 0.69, "segregation_energy_eV": -0.14}}, {"form": "in place of Ir, 3.6 Å from the plane (the tightest site)", "such_places_per_nm2": 16.32, "r²SCAN": {"site_without_the_guest": {"neighbours": "12 Ir at a mean 2.71 Å", "Voronoi_volume_A3": 14.1}, "guest_to_neighbours_A": {"Ir": [2.69, 2.69, 2.69, 2.7, 2.7, 2.71, 2.71, 2.73, 2.73, 2.75, 2.75, 2.77]}, "guest_Voronoi_volume_A3": 14.2, "largest_move_of_the_host_A": 0.03, "guest_Bader_charge_e": 0.7, "segregation_energy_eV": -0.03}}, {"form": "in place of Ir, 2.3 Å from the plane", "such_places_per_nm2": 16.32, "r²SCAN": {"site_without_the_guest": {"neighbours": "12 Ir at a mean 2.72 Å", "Voronoi_volume_A3": 14.3}, "guest_to_neighbours_A": {"Ir": [2.67, 2.68, 2.68, 2.72, 2.72, 2.74, 2.74, 2.75, 2.75, 2.76, 2.76, 2.76]}, "guest_Voronoi_volume_A3": 14.3, "largest_move_of_the_host_A": 0.02, "guest_Bader_charge_e": 0.7, "segregation_energy_eV": 0.05}}], "lowest_form": {"segregation_energy_eV": {"r²SCAN": -0.25, "PBEsol": -0.26, "RPBE": -0.23}, "agreement": "The methods agree on the sign. In r²SCAN, PBEsol and RPBE the boundary binds the guest. They span 0.03 eV, or 12% of the largest."}, "cohesion": {"method": "The cell is parted at the weakest cut that was found for the clean boundary (others may be as weak) by 13 Å of vacuum, with a dipole correction, and relaxed. The change in the work of separation is the guest's energy on the faces less that in its lowest form at the boundary (Rice and Wang's measure), so a positive one strengthens it and a negative one embrittles it. This is ideal brittle parting, with no plasticity, and it matters only as far as the guest gathers there. r²SCAN relaxed 3 of the potential's forms on the faces.", "lab_check": "This sort passed its lab check, of the sign of a guest's effect on cohesion in metals. Most of those measurements are loose, and the size of the change is unchecked.", "with_the_guest_in_its_lowest_form_on_or_just_under_either_face": {"form": "added, 1.1 Å beyond the outermost plane of a face", "r²SCAN": {"guest_to_neighbours_A": {"Ir": [2.57, 2.57, 2.61, 2.61, 2.8]}, "largest_move_of_the_host_A": 0.07, "guest_Bader_charge_e": 0.48, "change_in_work_function_eV": -0.26, "segregation_energy_eV": -1.25}, "change_in_work_of_separation_eV_per_guest": {"r²SCAN": -1.0, "PBEsol": -1.13, "RPBE": -1.02}, "at_this_coverage": {"r²SCAN": {"J_m2": -0.19, "percent_of_the_clean_work": -3.3}}, "agreement": "The methods agree on the sign. In r²SCAN, PBEsol and RPBE it lowers the work of separation of the boundary. They span 0.13 eV, or 12% of the largest."}, "with_the_guest_left_where_that_cut_finds_it": {"form": "in place of Ir, in the outermost plane of a face", "r²SCAN": {"site_without_the_guest": {"neighbours": "7 Ir at a mean 2.64 Å"}, "guest_to_neighbours_A": {"Ir": [2.67, 2.67, 2.68, 2.68, 2.73, 2.76, 2.77]}, "largest_move_of_the_host_A": 0.07, "guest_Bader_charge_e": 0.5, "change_in_work_function_eV": -0.15, "segregation_energy_eV": -0.95}, "change_in_work_of_separation_eV_per_guest": {"r²SCAN": -0.71, "PBEsol": -0.87, "RPBE": -0.75}, "at_this_coverage": {"r²SCAN": {"J_m2": -0.13, "percent_of_the_clean_work": -2.3}}, "agreement": "The methods agree on the sign. In r²SCAN, PBEsol and RPBE it lowers the work of this parting, which isn't the easiest. They span 0.16 eV, or 18% of the largest."}}, "structure": {"about": "The lowest form at the boundary, relaxed in r²SCAN, in Å, from the guest outwards. The boundary is normal to z.", "cell": [[9.516, -4.509, 0.0], [0.0, 9.017, 0.0], [0.0, 0.0, 25.764]], "atoms": "Zn 0.00 0.00 0.00; Ir 0.00 0.00 2.55; Ir 1.36 2.03 -1.08; Ir -1.37 2.03 -1.08; Ir -1.36 -0.43 -2.30; Ir 1.36 -0.43 -2.30; Ir 0.00 -2.49 -1.08; Ir 2.73 -0.02 -0.03; Ir -2.73 -0.03 -0.03; Ir -1.37 -2.04 1.26; Ir 1.38 -2.04 1.27; Ir 0.00 2.48 1.28; Ir -2.71 -0.02 2.55; Ir 2.72 -0.02 2.55; Ir 0.00 1.63 -3.40; Ir 2.70 -2.47 -1.07; Ir -2.70 -2.47 -1.07; Ir -2.71 2.45 1.26; Ir 2.72 2.45 1.26; Ir -1.36 2.03 3.60; Ir 1.36 2.03 3.60; Ir 0.00 -2.48 3.58; Ir 2.72 1.62 -3.42; Ir -2.72 1.62 -3.43; Ir 0.00 -0.84 -4.59; Ir 0.00 4.07 -2.28; Ir 1.36 -2.88 -3.43; Ir -1.35 -2.88 -3.43; Ir 4.08 2.03 -1.07; Ir -4.08 2.03 -1.08; Ir -4.08 -0.43 -2.29; Ir 4.08 -0.43 -2.29; Ir -1.36 4.50 -0.02; Ir 1.36 -4.52 -0.02; Ir -4.08 -2.05 1.27; Ir 4.08 -2.05 1.27; Ir 1.36 -0.44 4.82; Ir -1.36 -0.44 4.83; Ir -2.72 -2.48 3.61; Ir 2.72 -2.48 3.61; Ir -1.36 4.49 2.56; Ir 1.37 -4.53 2.56; Ir -2.72 4.08 -2.29; Ir -2.72 -0.84 -4.60; Ir 2.72 -0.84 -4.60; Ir -4.08 2.02 3.61; Ir 4.08 2.02 3.61; Ir 1.36 1.21 -5.75; Ir -1.36 1.21 -5.75; Ir 1.36 3.67 -4.60; Ir -1.36 3.67 -4.60; Ir 4.07 -2.89 -3.42; Ir -4.07 4.50 -0.03; Ir 2.72 -4.94 -2.29; Ir 4.07 -4.52 -0.03; Ir 0.00 1.62 5.96; Ir 0.00 4.07 4.82; Ir -4.08 -0.43 4.82; Ir 4.08 -0.43 4.82; Ir -4.07 4.49 2.56; Ir 4.08 -4.53 2.56; Ir 0.00 -3.30 -5.75; Ir -2.72 1.62 5.96; Ir 2.72 1.62 5.96; Ir 1.36 -2.89 5.96; Ir -1.36 -2.89 5.96; Ir -2.72 4.08 4.82; Ir -4.08 1.21 -5.75; Ir 4.08 1.21 -5.75; Ir -4.08 3.67 -4.60; Ir 1.36 -1.25 -6.92; Ir -1.36 -1.25 -6.92; Ir 2.72 -3.30 -5.75; Ir 0.00 -0.84 7.13; Ir 2.72 -4.94 4.82; Ir 0.00 3.26 -6.92; Ir 2.72 -0.84 7.12; Ir -2.72 -0.84 7.12; Ir 4.08 -2.88 5.96; Ir 0.00 0.80 -8.06; Ir -4.07 6.12 -3.42; Ir -2.72 3.26 -6.92; Ir 4.07 -1.25 -6.91; Ir -4.07 -1.25 -6.91; Ir 1.36 3.67 7.13; Ir -1.36 3.67 7.13; Ir 4.08 -5.35 -4.60; Ir -1.36 1.21 8.28; Ir 1.36 1.21 8.28; Ir 2.72 0.81 -8.06; Ir -2.72 0.81 -8.06; Ir -2.72 5.72 -5.75; Ir 0.00 -3.30 8.28; Ir 1.36 -3.70 -8.06; Ir -1.36 -3.70 -8.06; Ir -4.08 3.67 7.13; Ir -4.08 1.21 8.28; Ir 4.08 1.21 8.28; Ir 2.72 -3.30 8.28; Ir 2.72 -5.76 -6.92; Ir 0.00 -1.65 -9.27; Ir -4.08 6.13 5.96; Ir -1.36 -1.25 9.45; Ir 1.36 -1.25 9.45; Ir 4.08 -3.70 -8.06; Ir -1.36 2.85 -9.27; Ir 1.36 2.85 -9.27; Ir -2.72 -1.65 -9.27; Ir 4.08 -5.35 7.13; Ir 2.72 -1.65 -9.27; Ir 0.00 3.26 9.46; Ir -2.72 3.25 9.45; Ir -4.08 -1.25 9.45; Ir 4.08 -1.25 9.45; Ir -1.36 0.39 -10.32; Ir 1.36 0.39 -10.32; Ir -2.72 5.72 8.28; Ir -4.08 5.31 -8.06; Ir -4.08 2.86 -9.27; Ir 0.00 0.80 10.59; Ir -2.72 0.80 10.59; Ir 2.72 0.80 10.59; Ir 4.08 0.39 -10.32; Ir -4.08 0.39 -10.32; Ir 0.00 -4.12 -10.32; Ir -1.36 -3.70 10.59; Ir 1.36 -3.70 10.59; Ir 2.72 -5.76 9.45; Ir 2.72 -4.12 -10.32; Ir -2.72 4.90 -10.32; Ir 4.08 -6.16 -9.27; Ir 0.00 2.42 -11.61; Ir -1.36 -2.09 -11.61; Ir 1.36 -2.09 -11.61; Ir 0.00 -1.65 11.81; Ir 4.08 -3.70 10.59; Ir 2.72 2.42 -11.61; Ir -2.72 2.42 -11.61; Ir -1.36 2.85 11.81; Ir 1.36 2.85 11.81; Ir -2.72 -1.65 11.81; Ir 2.72 -1.65 11.81; Ir 4.08 -2.09 -11.61; Ir -4.08 -2.09 -11.61; Ir -4.08 5.31 10.59; Ir -4.08 2.85 11.81; Ir -1.36 0.39 12.86; Ir 1.36 0.39 12.86; Ir 4.08 0.39 12.86; Ir -4.08 0.39 12.86; Ir 0.00 -4.12 12.86; Ir 2.72 -4.12 12.86; Ir 4.08 -6.16 11.81; Ir -2.72 4.90 12.86"}, "run_times": ["relaxations with the learned potential PET-MAD, which propose the guest's sites, 3 runs (108 to 154 atoms): 73 to 223 s each on 16 vCPUs (AMD EPYC, Intel Xeon).", "r²SCAN relaxation, 3 runs (108 to 109 atoms): 135 to 314 s each on 8 vCPUs (AMD EPYC).", "r²SCAN single point, with a search for lower electronic states, in the DFT code (108 atoms): 302 s on 16 vCPUs (AMD EPYC).", "r²SCAN single point, with a search for lower electronic states, in the DFT code, 7 runs (108 to 155 atoms): 38 to 126 s each on one H200.", "PBEsol stresses of the perfect crystal, for its lattice, in the DFT code (1 atoms): 5 s on 16 vCPUs (AMD EPYC).", "PBEsol single point, with a search for lower electronic states, in the DFT code, 2 runs (108 atoms): 139 to 242 s each on 8 vCPUs (AMD EPYC).", "RPBE stresses of the perfect crystal, for its lattice, in the DFT code (1 atoms): 5 s on 16 vCPUs (AMD EPYC).", "RPBE single point, with a search for lower electronic states, in the DFT code, 2 runs (108 atoms): 145 to 286 s each on 8 vCPUs (AMD EPYC).", "r²SCAN relaxation, 2 runs (154 to 155 atoms): 15 to 18 s each on one H100.", "r²SCAN relaxation, 4 runs (154 atoms): 242 to 313 s each on 16 vCPUs (AMD EPYC).", "r²SCAN relaxation, 5 runs (154 atoms): 16 to 23 s each on one H200.", "r²SCAN single point, with a search for lower electronic states, in the DFT code, 2 runs (154 atoms): 69 to 75 s each on one H100.", "PBEsol single point, with a search for lower electronic states, in the DFT code, 4 runs (154 to 155 atoms): 26 to 40 s each on one H200.", "PBEsol single point, with a search for lower electronic states, in the DFT code (154 atoms): 652 s on 16 vCPUs (AMD EPYC).", "RPBE single point, with a search for lower electronic states, in the DFT code, 4 runs (154 to 155 atoms): 31 to 35 s each on one H200.", "RPBE single point, with a search for lower electronic states, in the DFT code (154 atoms): 777 s on 16 vCPUs (AMD EPYC)."]}